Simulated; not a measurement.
{"formula": "Ba2CePoO6", "space_group": "R-3", "property": "Bader charges", "method": {"name": "r²SCAN, with Bader's analysis of the density", "program": "our DFT code", "known_error": "In our tests on over 100 crystals, our DFT code's and VASP's mean charges of an element differed by 0.01 e in the median, and by about 0.3 e at most, in perchlorates, where our DFT code's match a calculation with all the electrons."}, "notes": ["A Bader charge is not an oxidation state: in a salt it's usually smaller, and in an alloy it also counts how the atoms share the space.", "Our own script averages the atoms' charges, and gives any maximum of the density on a bond between two like atoms of a non-metal or metalloid to those atoms.", "The values leave out spin–orbit coupling.", "The remaining notes are on the crystal's structure and ground state.", "Nearly all the compounds of Po from which the hull is built are copies of like elements' compounds, so a missing competing phase is likelier than usual."], "caution": "The crystal's structure or ground state is in some doubt; see the notes after the results.", "structure": {"cell": {"a": 6.256, "c": 15.105}, "sites": [["Ba", "6c", 0, 0, 0.251], ["Ce", "3a", 0, 0, 0], ["Po", "3b", 0, 0, 0.5], ["O", "18f", 0.0013, 0.4332, 0.2504]], "relaxed_in": "r²SCAN", "starting_structure": "a guess, made by putting other elements into another crystal's structure, with its cell estimated from like compounds, by learned potentials and a fit to DFT's volumes"}, "values": {"mean_charges_e": {"Ba": 1.59, "Ce": 2.31, "Po": 2.37, "O": -1.31}, "mean_basin_volumes_Å3": {"Ba": 24.3, "Ce": 15.4, "Po": 15.2, "O": 15.2}}, "ground_state": {"method": "r²SCAN", "program": "our DFT code", "energy_above_hull_meV_per_atom": 0, "magnetic_order": "none"}, "notes_on_the_results": {"notes": ["The remaining notes are on the crystal's structure and ground state.", "Spin–orbit coupling narrows the gap in r²SCAN little, if at all. In our tests on such compounds of Pb, Bi or Po, that gap was typically 20 to 30% narrower than HSE06's, which may itself be too wide."]}, "run_times": {"this_property": ["Our DFT code, r²SCAN single point with Bader charges (10 atoms, 6×6×6 k-mesh): 18 s on 4 vCPUs (Intel Xeon)."]}}